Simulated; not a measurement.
{"material": "Fm-3m YN(100) on I4/mmm Sr₄P₂O(001)", "family": "junctions of semiconductors and insulators", "design": {"substrate": "Sr4P2O", "film": "YN", "fit": 1}, "method": "One abrupt interface between two stoichiometric slabs in vacuum, at 0 K, with the film strained to the substrate. Indices are on the axes of each space group's standard setting. Each crystal was relaxed beforehand in r²SCAN+rVV10 in VASP. The learned potential PET-MAD ranked its faces and endings, and with D3 chose the arrangement, and but for magnetic metals and some other magnets set the film's thinning and inner displacements and each slab's far face, which DFT holds as they are. r²SCAN+rVV10 in our DFT code (PAW, 480 eV, dipole correction) relaxed up to 6 Å on each side of the interface, and the same atoms of each slab alone, for up to three pairs of endings. The values are those of the pair with the highest work of separation less the cost of its two cuts, which is the potential's less what the bare slabs gain in DFT. Band edges are those of the unstrained bulk crystals in HSE06, plus any spin–orbit shift from r²SCAN in VASP, lined up by the atoms' potentials in each slab's middle, and followed to the interface along any field there.", "check_against_measurements": {"summary": "The valence offsets were compared with published measurements on 103 pairs, whatever face was measured, and the conduction offsets on 40, many of them derived from measured gaps. They were 0.91 and 0.93 eV off (root mean square). Half of the valence offsets were within 0.38 eV, but 19 missed by over 1 eV, and the worst by 3.9 eV. Sorted afterwards, those with a face that is said to be made neutral by a partly filled plane, or with a warning of a field, did no better than predicting no change, and those with a gap of over 6 eV were about 1.2 eV off. The work and the dipole are unchecked. About a fifth of the library was added after this comparison: most of its magnets, ordered alloys and semimetals, every crystal of over 24 atoms, and those with Pr, Nd or a noble gas.", "properties": {"valence offset": {"bar": "missed, with a mean error in a change of 0.92 eV, against a bar of 0.35 and 1.76 for predicting no change", "least_change_taken_as_resolved": "0.95 eV"}, "conduction offset": {"bar": "missed, with a mean error in a change of 0.70 eV, against a bar of 0.35 and 1.42 for predicting no change", "least_change_taken_as_resolved": "0.95 eV"}}}, "known_limit": "Our DFT code often warns that a k-mesh, which is shifted off Γ, lacks the crystal's symmetry. For 107 bulk crystals with that warning, the HSE06 gaps were within 0.1 eV of VASP's. Its effect on the slabs is untested.", "warnings": ["Nothing tests how far the two crystals would react in time, or whether this interface could be grown. Other faces, endings or oxygen contents can give very different values."], "substrate": {"formula": "Sr4P2O", "space_group": "I4/mmm", "lattice_lengths_A": [4.796, 4.796, 15.947], "face": "(001)", "cells_in_the_ending": 1, "outer_planes_before_relaxing": "Sr, P at 0.6 Å, Sr₂O at 2.8 Å", "on_the_relaxed_bare_face": "each element's outermost atom lies at a depth of 0.0 Å for Sr, 0.6 Å for P and 2.6 Å for O", "hse06_gap_eV": 1.91, "r2scan_rvv10_gap_without_spin_orbit_coupling_eV": 1.52, "spin_orbit_coupling_included": true, "bare_ionisation_energy_eV": 3.76, "bare_electron_affinity_eV": 1.86}, "film": {"formula": "YN", "space_group": "Fm-3m", "lattice_lengths_A": [4.887, 4.887, 4.887], "face": "(100)", "cells_in_the_ending": 1, "outer_planes_before_relaxing": "YN, YN at 2.4 Å", "on_the_relaxed_bare_face": "each element's outermost atom lies at a depth of 0.0 Å for Y and 0.0 Å for N", "note": "The lattice lengths are the unstrained crystal's, and the bare levels the strained film's.", "hse06_gap_eV": 1.06, "r2scan_rvv10_gap_without_spin_orbit_coupling_eV": 0.55, "spin_orbit_coupling_included": true, "bare_ionisation_energy_eV": 3.72, "bare_electron_affinity_eV": 2.66}, "fit": "2 cells of YN(100) on 1 of Sr₄P₂O(001), with [010] along [010], in 23.0 Å² and 61 atoms; the film is strained by −1.9% and −1.9% in the plane and +1.0% along its normal", "values": {"valence_offset_eV": -0.23, "conduction_offset_eV": -1.07, "work_of_separation_J_per_m2": 0.65, "shortest_distance_across_A": 2.72, "interface_dipole_eV": -0.28, "alignment": "staggered (type II), with the lower conduction edge in YN and the higher valence edge in Sr₄P₂O"}, "standard_errors": {}, "definitions": {"valence_offset_eV": "The film's valence edge less the substrate's.", "conduction_offset_eV": "The film's conduction edge less the substrate's.", "work_of_separation_J_per_m2": "The energy to part the interface into two relaxed slabs, with the film still strained.", "shortest_distance_across_A": "The shortest distance between an atom of the substrate and one of the film.", "interface_dipole_eV": "How far joining raises the film's levels against the substrate's, from where a common vacuum level puts them."}, "search": ["the learned potential PET-MAD, with D3's dispersion, relaxed 32 placings, and has a work of separation of 0.78 J/m² for this one", "Sr₄P₂O ends, before relaxing and in one cell of its face, in Sr, P at 0.6 Å, Sr₂O at 2.8 Å", "YN ends, before relaxing and in one cell of its face, in YN, YN at 2.4 Å"], "other_endings": [], "bonding": "shortest distance across 2.72 Å (N–Sr, the film's atom first); contacts within 1.17 times their covalent radii and 0.7 Å of both atoms' shortest: N–Sr 4.3 per nm² at 2.72 Å", "structure": {"cell_A": [[4.796, 0.0, 0.0], [0.0, 4.796, 0.0], [0.0, 0.0, 60.48]], "symbols": "Sr P Sr Sr O P Sr Sr P Sr Sr O P Sr Sr P Sr Sr O P Sr Y N Y N Y N Y N Y N Y N Y N Y N Y N Y N Y N Y N Y N Y N Y N Y N Y N Y N Y N Y N", "substrate_atoms": 21, "positions_from_the_learned_potential_A": [[0.0, 0.01, 7.06], [2.39, 2.39, 7.62], [2.4, 4.8, 9.76], [4.79, 2.4, 9.77], [4.8, 4.79, 9.65], [2.4, 2.4, 11.98], [0.0, 0.0, 12.61], [2.4, 2.4, 15.0], [4.8, 4.8, 15.64], [0.0, 2.4, 17.79], [2.4, 0.0, 17.79], [2.4, 2.4, 17.79], [0.0, 0.0, 19.95], [2.4, 2.4, 20.59], [0.0, 0.0, 22.98], [2.4, 2.4, 23.61], [2.4, 4.77, 25.8], [4.79, 2.41, 25.77], [0.01, 0.02, 25.78], [2.37, 2.3, 27.99], [0.06, 0.24, 28.47], [2.59, 3.0, 53.42], [2.59, 0.6, 53.38], [2.59, 0.6, 51.01], [2.59, 3.0, 51.03], [2.59, 3.0, 48.54], [0.19, 3.0, 48.54], [2.59, 0.6, 46.07], [2.59, 3.0, 46.07], [2.59, 3.0, 43.61], [0.19, 3.0, 43.61], [2.59, 0.6, 41.14], [2.59, 3.0, 41.14], [2.59, 3.0, 38.67], [0.19, 3.0, 38.67], [2.59, 0.6, 36.2], [2.59, 3.0, 36.2], [2.59, 3.0, 33.74], [0.19, 2.99, 33.69], [2.58, 0.62, 31.27], [2.6, 3.04, 31.48], [0.19, 0.6, 53.42], [0.19, 3.0, 53.38], [0.19, 3.0, 51.01], [0.19, 0.6, 51.03], [0.19, 0.6, 48.54], [2.59, 0.6, 48.54], [0.19, 3.0, 46.07], [0.19, 0.6, 46.07], [0.19, 0.6, 43.61], [2.59, 0.6, 43.61], [0.19, 3.0, 41.14], [0.19, 0.6, 41.14], [0.19, 0.6, 38.67], [2.59, 0.6, 38.67], [0.19, 3.0, 36.2], [0.19, 0.6, 36.2], [0.19, 0.59, 33.74], [2.58, 0.61, 33.7], [0.2, 2.97, 31.31], [0.17, 0.56, 31.12]], "relaxed_positions_A": [[0.0, 0.01, 7.06], [2.39, 2.39, 7.62], [2.4, 4.8, 9.76], [4.79, 2.4, 9.77], [4.8, 4.79, 9.65], [2.4, 2.4, 11.98], [0.0, 0.0, 12.61], [2.4, 2.4, 15.0], [4.8, 4.8, 15.64], [0.0, 2.4, 17.79], [2.4, 0.0, 17.79], [2.4, 2.4, 17.79], [0.0, 0.0, 19.95], [2.4, 2.4, 20.59], [0.0, 0.0, 22.98], [2.4, 2.4, 23.61], [2.41, 4.78, 25.77], [4.8, 2.42, 25.75], [0.01, 0.02, 25.75], [2.4, 2.32, 27.95], [0.06, 0.26, 28.47], [2.55, 2.96, 53.47], [2.55, 0.56, 53.42], [2.55, 0.57, 51.06], [2.55, 2.96, 51.07], [2.55, 2.96, 48.58], [0.15, 2.96, 48.58], [2.55, 0.57, 46.12], [2.55, 2.96, 46.12], [2.55, 2.96, 43.65], [0.15, 2.96, 43.65], [2.55, 0.57, 41.18], [2.55, 2.96, 41.18], [2.55, 2.96, 38.71], [0.15, 2.96, 38.71], [2.55, 0.57, 36.25], [2.55, 2.96, 36.25], [2.55, 2.96, 33.78], [0.15, 2.95, 33.75], [2.54, 0.58, 31.31], [2.56, 3.01, 31.53], [0.15, 0.56, 53.47], [0.15, 2.96, 53.42], [0.15, 2.96, 51.06], [0.15, 0.57, 51.07], [0.15, 0.57, 48.58], [2.55, 0.57, 48.58], [0.15, 2.96, 46.12], [0.15, 0.57, 46.12], [0.15, 0.57, 43.65], [2.55, 0.57, 43.65], [0.15, 2.96, 41.18], [0.15, 0.57, 41.18], [0.15, 0.57, 38.71], [2.55, 0.57, 38.71], [0.15, 2.96, 36.25], [0.15, 0.57, 36.25], [0.15, 0.56, 33.79], [2.54, 0.58, 33.76], [0.15, 2.94, 31.35], [0.14, 0.53, 31.17]], "largest_force_eV_per_A": 0.027}, "run_times": ["structure search with the learned potential PET-MAD and D3 (61 atoms): 134 s on 16 vCPUs (AMD EPYC).", "r²SCAN+rVV10 potentials and edges of a bulk crystal in our DFT code, 2 runs (2 to 7 atoms): 4 to 6 s each on 16 vCPUs (AMD EPYC).", "HSE06 band edges of a bulk crystal in our DFT code, 2 runs (2 to 7 atoms): 5 to 9 s each on 16 vCPUs (AMD EPYC).", "r²SCAN+rVV10 relaxation of a slab in our DFT code, 3 runs (21 to 61 atoms): 20 to 190 s each on 16 vCPUs (AMD EPYC).", "r²SCAN+rVV10 single point of a slab in our DFT code, 3 runs (21 to 61 atoms): 11 to 138 s each on 16 vCPUs (AMD EPYC, Intel Xeon)."]}